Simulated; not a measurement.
{"series": "Ordered monolayers: R–NH₂ → RNH₂*; bare Co(0001); 3.17 molecules per nm²", "what_changes": "the tail", "about": "These values are gathered from the members' own records, and the series may have further members that aren't given here. A pair of members is compared in the methods that have both. The methods disagree on it if two put it in opposite orders, each by more than any stated margin, and it's otherwise too close to tell if one is within that margin. Signs are counted likewise. A percentage is null where the mean size is within the margin. Agreement between methods doesn't show that they're right.", "quantities": [{"quantity": "the energy of the equation, per molecule, in eV", "methods_and_checks": ["Plane-wave PAW DFT in VASP 6.6.1, at 0 K with no vibrations. rev-vdW-DF2 relaxed the structures, and r²SCAN+rVV10, optB88-vdW and BEEF-vdW are single points on those. These calculations missed our marks against measured monolayers, as their changes of work function are off by 69 to 87%, mostly too negative, and their energies are unchecked. A second, harder search of 55 random layers found a packing over 0.1 eV lower for 3 of them, by up to 0.3 eV (16%). It moved their changes of work function, which depend strongly on the packing, by about 0.14 eV (12%) on average, and by up to 1.6 eV."], "members": [{"member": "R = phenyl", "note": "Not every molecule has a bond to the face, going by distances. A ring has leant over, and binds the metal through its own carbons, so its values are unlike an upright layer's, which in BEEF-vdW is often the lower.", "rev-vdW-DF2": -1.33, "r²SCAN+rVV10": -1.2, "optB88-vdW": -1.29, "BEEF-vdW": -0.46}, {"member": "R = 1H,1H,2H,2H-perfluorodecyl", "rev-vdW-DF2": -1.59, "r²SCAN+rVV10": -1.9, "optB88-vdW": -2.13, "BEEF-vdW": -1.31}], "agreement": {"margin": 0.1, "all methods": {"on_each_member's_sign": {"agree": 2, "disagree": 0}, "on_each_pair's_order": {"agree": 1, "disagree": 0}}, "r²SCAN+rVV10 against rev-vdW-DF2": {"on_each_member's_sign": {"agree": 2, "disagree": 0}, "on_each_pair's_order": {"agree": 1, "disagree": 0}, "mean_difference": -0.09, "mean_absolute_difference_as_percent_of_the_mean_size": 15.1, "mean_absolute_difference_in_changes_between_members_as_percent_of_their_mean_size": 169.2}, "optB88-vdW against rev-vdW-DF2": {"on_each_member's_sign": {"agree": 2, "disagree": 0}, "on_each_pair's_order": {"agree": 1, "disagree": 0}, "mean_difference": -0.25, "mean_absolute_difference_as_percent_of_the_mean_size": 19.9, "mean_absolute_difference_in_changes_between_members_as_percent_of_their_mean_size": 223.1}, "BEEF-vdW against rev-vdW-DF2": {"on_each_member's_sign": {"agree": 2, "disagree": 0}, "on_each_pair's_order": {"agree": 1, "disagree": 0}, "mean_difference": 0.575, "mean_absolute_difference_as_percent_of_the_mean_size": 39.4, "mean_absolute_difference_in_changes_between_members_as_percent_of_their_mean_size": 226.9}}}, {"quantity": "the change of work function, in eV", "methods_and_checks": ["Plane-wave PAW DFT in VASP 6.6.1, at 0 K with no vibrations. rev-vdW-DF2 relaxed the structures, and r²SCAN+rVV10, optB88-vdW and BEEF-vdW are single points on those. These calculations missed our marks against measured monolayers, as their changes of work function are off by 69 to 87%, mostly too negative, and their energies are unchecked. A second, harder search of 55 random layers found a packing over 0.1 eV lower for 3 of them, by up to 0.3 eV (16%). It moved their changes of work function, which depend strongly on the packing, by about 0.14 eV (12%) on average, and by up to 1.6 eV."], "members": [{"member": "R = phenyl", "note": "Not every molecule has a bond to the face, going by distances. A ring has leant over, and binds the metal through its own carbons, so its values are unlike an upright layer's, which in BEEF-vdW is often the lower.", "rev-vdW-DF2": -1.68, "r²SCAN+rVV10": -1.8, "optB88-vdW": -1.67, "BEEF-vdW": -1.55}, {"member": "R = 1H,1H,2H,2H-perfluorodecyl", "rev-vdW-DF2": -1.33, "r²SCAN+rVV10": -1.38, "optB88-vdW": -1.32, "BEEF-vdW": -1.23}], "agreement": {"margin": 0.3, "all methods": {"on_each_member's_sign": {"agree": 2, "disagree": 0}, "on_each_pair's_order": {"agree": 1, "disagree": 0}}, "r²SCAN+rVV10 against rev-vdW-DF2": {"on_each_member's_sign": {"agree": 2, "disagree": 0}, "on_each_pair's_order": {"agree": 1, "disagree": 0}, "mean_difference": -0.085, "mean_absolute_difference_as_percent_of_the_mean_size": 5.6, "mean_absolute_difference_in_changes_between_members_as_percent_of_their_mean_size": 20.0}, "optB88-vdW against rev-vdW-DF2": {"on_each_member's_sign": {"agree": 2, "disagree": 0}, "on_each_pair's_order": {"agree": 1, "disagree": 0}, "mean_difference": 0.01, "mean_absolute_difference_as_percent_of_the_mean_size": 0.7, "mean_absolute_difference_in_changes_between_members_as_percent_of_their_mean_size": 0.0}, "BEEF-vdW against rev-vdW-DF2": {"on_each_member's_sign": {"agree": 2, "disagree": 0}, "on_each_pair's_order": {"agree": 1, "disagree": 0}, "mean_difference": 0.115, "mean_absolute_difference_as_percent_of_the_mean_size": 7.6, "mean_absolute_difference_in_changes_between_members_as_percent_of_their_mean_size": 8.6}}}]}